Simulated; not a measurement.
{"material": "P6₃/mmc Ru(10-11) on P2₁/c ZrO₂(110)", "family": "metals on semiconductors and insulators", "design": {"substrate": "ZrO2", "film": "Ru", "fit": 1}, "method": "One abrupt interface between two stoichiometric slabs in vacuum, at 0 K, with the film strained to the substrate. Indices are on the axes of each space group's standard setting. Each crystal was relaxed beforehand in r²SCAN+rVV10 in VASP. The learned potential PET-MAD ranked its faces and endings, and with D3 chose the arrangement, and but for magnetic metals and some other magnets set the film's thinning and inner displacements and each slab's far face, which DFT holds as they are. r²SCAN+rVV10 in our DFT code (PAW, 480 eV, dipole correction) relaxed up to 6 Å on each side of the interface, and the same atoms of each slab alone, for up to three pairs of endings. The values are those of the pair with the highest work of separation less the cost of its two cuts, which is the potential's less what the bare slabs gain in DFT. Band edges are those of the unstrained bulk crystals in HSE06, plus any spin–orbit shift from r²SCAN in VASP, lined up by the atoms' potentials in each slab's middle, and followed to the interface along any field there.", "check_against_measurements": {"summary": "The barriers were compared with published measurements on 249 pairs, whatever face was measured and with a pair's two barriers related by its measured gap, and were 0.45 eV off for electrons and 0.53 for holes (root mean square), with the largest misses on wide gaps. Their differences between two substrates under one metal beat predicting none, though for electrons only narrowly without the gaps of over 5 eV, but those between two metals on one substrate didn't: they were 0.44 eV off against 0.38, though 70% of those measured at 0.2 eV or more had the right sign. The works were compared with those of 62 pairs, mostly from liquid drops on ceramics or glass and then raised by 28% (the median by which the solid metals' calculated surface energies exceed their liquids' measured surface tensions), and were 0.76 J/m² too high on average, most of all on nitrides, SiC and diamond, and their differences were worse than predicting none (1.04 against 0.54 J/m²). The dipole is unchecked. Where two metals' barriers were calculated to differ by 0.65 eV or more, the measured difference was typically a third of that, so a ranking of metals is the calculation's, and may not hold in real contacts. The 25 electron barriers that were calculated at 0.6 eV or less, with 1.5 eV or more for holes, were 0.5 eV too low on average. About a fifth of the library was added after this comparison: most of its magnets, ordered alloys and semimetals, every crystal of over 24 atoms, and those with Pr, Nd or a noble gas. Eleven electron barriers with those metals, seven of them Cr's, were then 0.77 eV off, or 0.43 without Cr on BN, which was 2.2 eV too low. Three more were stopped unfinished.", "properties": {"electron barrier": {"bar": "missed, with an error in a change of substrate of 0.63 eV, against a bar of 0.40 and 1.31 for predicting no change", "least_change_taken_as_resolved": "0.65 eV"}, "hole barrier": {"bar": "missed, with an error in a change of substrate of 0.80 eV, against a bar of 0.40 and 1.71 for predicting no change", "least_change_taken_as_resolved": "0.8 eV"}}, "failed": {"a barrier's change between two metals on one substrate": "an error of 0.44 eV, against a bar of 0.40 and 0.38 for predicting no change", "work of separation": "an error in a change of 1.04 J/m², against a bar of 0.45 and 0.54 for predicting no change"}}, "known_limit": "Against measurements of liquid metals on crystals with a gap, this method's works of separation did worse than predicting no change. They are those of ideal, clean faces, and can be many times the measured ones, above all on diamond, SiC and nitrides.", "warnings": ["Nothing tests how far the two crystals would react in time, or whether this interface could be grown. Other faces, endings or oxygen contents can give very different values."], "substrate": {"formula": "ZrO2", "space_group": "P2_1/c", "lattice_lengths_A": [5.141, 5.22, 5.318], "face": "(110)", "cells_in_the_ending": 1, "outer_planes_before_relaxing": "ZrO₃, Zr at 0.5 Å, O at 0.8 Å, O at 1.5 Å", "on_the_relaxed_bare_face": "each element's outermost atom lies at a depth of 0.0 Å for O and 0.4 Å for Zr", "hse06_gap_eV": 5.2, "r2scan_rvv10_gap_without_spin_orbit_coupling_eV": 4.13, "spin_orbit_coupling_included": true, "bare_ionisation_energy_eV": 6.92, "bare_electron_affinity_eV": 1.72}, "film": {"formula": "Ru", "space_group": "P6_3/mmc", "lattice_lengths_A": [2.699, 2.699, 4.267], "face": "(10-11)", "cells_in_the_ending": 1, "outer_planes_before_relaxing": "Ru, Ru at 0.3 Å, Ru at 2.1 Å, Ru at 2.4 Å", "note": "The lattice lengths are the unstrained crystal's, and the bare levels the strained film's.", "bare_work_function_eV": 5.04}, "fit": "6 cells of Ru(10-11) on 2 of ZrO₂(110), with [1-210] along [001], in 77.4 Å² and 192 atoms; the film is strained by +0.4% and −2.1% in the plane and +0.8% along its normal", "values": {"electron_barrier_eV": 1.9, "hole_barrier_eV": 3.3, "work_of_separation_J_per_m2": 1.92, "shortest_distance_across_A": 2.03, "interface_dipole_eV": 1.43}, "standard_errors": {}, "definitions": {"electron_barrier_eV": "The substrate's conduction edge less the Fermi level.", "hole_barrier_eV": "The Fermi level less the substrate's valence edge.", "work_of_separation_J_per_m2": "The energy to part the interface into two relaxed slabs, with the film still strained.", "shortest_distance_across_A": "The shortest distance between an atom of the substrate and one of the film.", "interface_dipole_eV": "How far joining raises the film's levels against the substrate's, from where a common vacuum level puts them."}, "search": ["the learned potential PET-MAD, with D3's dispersion, relaxed 32 placings, and has a work of separation of 2.00 J/m² for this one", "ZrO₂ ends, before relaxing and in one cell of its face, in ZrO₃, Zr at 0.5 Å, O at 0.8 Å, O at 1.5 Å", "Ru ends, before relaxing and in one cell of its face, in Ru, Ru at 0.3 Å, Ru at 2.1 Å, Ru at 2.4 Å"], "other_endings": [], "bonding": "shortest distance across 2.03 Å (Ru–O, the film's atom first); contacts within 1.17 times their covalent radii and 0.7 Å of both atoms' shortest: Ru–O 9.0 per nm² at 2.03–2.35 Å, Ru–Zr 6.5 per nm² at 2.55–3.02 Å", "structure": {"cell_A": [[5.318, 0.0, 0.0], [-1.661, 14.559, 0.0], [0.0, 0.0, 43.2]], "symbols": "O O O Zr Zr O O Zr Zr O O O O O O Zr Zr O O Zr Zr O O O O O O Zr Zr O O Zr Zr O O O O O O Zr Zr O O Zr Zr O O O O O O Zr Zr O O Zr Zr O O O O O O Zr Zr O O Zr Zr O O O O O O Zr Zr O O Zr Zr O O O O O O Zr Zr O O Zr Zr O O O O O O Zr Zr O O Zr Zr O O O O O O Zr Zr O O Zr Zr O O O Ru Ru Ru Ru Ru Ru Ru Ru Ru Ru Ru Ru Ru Ru Ru Ru Ru Ru Ru Ru Ru Ru Ru Ru Ru Ru Ru Ru Ru Ru Ru Ru Ru Ru Ru Ru Ru Ru Ru Ru Ru Ru Ru Ru Ru Ru Ru Ru Ru Ru Ru Ru Ru Ru Ru Ru Ru Ru Ru Ru Ru Ru Ru Ru Ru Ru Ru Ru Ru Ru Ru Ru", "substrate_atoms": 120, "positions_from_the_learned_potential_A": [[2.78, 4.17, 7.06], [0.26, 4.27, 7.12], [3.08, 7.17, 7.2], [1.43, 2.59, 7.44], [1.54, 5.93, 7.57], [1.3, 0.49, 7.4], [-0.24, 2.27, 8.56], [4.1, 4.09, 8.69], [4.94, 0.22, 8.85], [2.44, 2.71, 9.09], [0.06, 5.82, 9.16], [2.69, 5.72, 9.27], [3.74, 0.65, 10.62], [1.09, 0.74, 10.7], [4.1, 3.64, 10.79], [1.44, 6.25, 10.93], [2.37, 2.4, 11.13], [1.44, 4.22, 11.37], [-0.31, 5.97, 12.1], [4.96, 0.51, 12.41], [-0.3, 3.96, 12.6], [2.35, 6.59, 12.71], [0.93, 2.19, 12.82], [3.59, 2.24, 12.87], [3.73, 4.42, 14.27], [1.07, 4.47, 14.32], [4.96, 0.07, 14.43], [2.3, 2.69, 14.53], [2.35, 6.15, 14.73], [2.3, 0.69, 15.03], [0.53, 2.43, 15.74], [-0.36, 4.26, 16.05], [0.53, 0.43, 16.24], [3.18, 3.06, 16.35], [0.93, 5.93, 16.46], [3.59, 5.98, 16.51], [4.56, 0.88, 17.9], [1.9, 0.94, 17.96], [-0.36, 3.81, 18.07], [2.3, 6.44, 18.17], [3.19, 2.61, 18.36], [2.3, 4.44, 18.67], [0.55, 6.19, 19.42], [0.46, 0.73, 19.64], [0.55, 4.16, 19.87], [3.22, 6.8, 20.0], [1.77, 2.38, 20.1], [4.42, 2.45, 20.17], [4.59, 4.63, 21.53], [1.93, 4.67, 21.56], [0.47, 0.2, 21.63], [3.16, 2.95, 21.85], [3.26, 6.36, 22.01], [3.21, 0.93, 22.4], [1.29, 2.6, 22.91], [0.49, 4.43, 23.31], [1.39, 0.58, 23.36], [3.91, 3.47, 23.73], [1.86, 6.07, 23.63], [4.6, 6.2, 23.68], [1.95, 11.45, 7.06], [-0.57, 11.55, 7.12], [2.25, 14.45, 7.2], [0.6, 9.86, 7.44], [0.71, 13.21, 7.57], [0.47, 7.77, 7.4], [-1.07, 9.55, 8.56], [3.27, 11.36, 8.69], [4.11, 7.5, 8.85], [1.6, 9.99, 9.09], [-0.77, 13.1, 9.16], [1.86, 13.0, 9.27], [2.91, 7.93, 10.62], [0.26, 8.02, 10.7], [3.27, 10.92, 10.79], [0.61, 13.53, 10.93], [1.54, 9.68, 11.13], [0.61, 11.5, 11.37], [-1.14, 13.25, 12.1], [4.13, 7.79, 12.41], [-1.14, 11.24, 12.6], [1.52, 13.87, 12.71], [0.1, 9.46, 12.82], [2.76, 9.52, 12.87], [2.9, 11.7, 14.27], [0.24, 11.75, 14.32], [4.13, 7.35, 14.43], [1.47, 9.97, 14.53], [1.52, 13.43, 14.73], [1.47, 7.97, 15.03], [-0.31, 9.71, 15.74], [-1.19, 11.53, 16.05], [-0.3, 7.71, 16.24], [2.35, 10.33, 16.35], [0.1, 13.21, 16.46], [2.76, 13.26, 16.51], [3.73, 8.16, 17.9], [1.07, 8.22, 17.96], [-1.19, 11.09, 18.07], [1.47, 13.72, 18.17], [2.35, 9.89, 18.36], [1.47, 11.72, 18.67], [-0.32, 13.45, 19.35], [-0.35, 8.01, 19.68], [-0.3, 11.45, 19.84], [2.31, 14.1, 20.0], [0.93, 9.68, 20.13], [3.59, 9.73, 20.15], [3.71, 11.92, 21.49], [1.06, 11.91, 21.6], [-0.38, 7.71, 21.74], [2.34, 10.2, 21.83], [2.36, 13.62, 22.01], [2.3, 8.2, 22.32], [0.71, 10.01, 23.4], [-0.38, 11.79, 23.26], [0.63, 7.85, 23.52], [3.3, 10.57, 23.59], [0.9, 13.39, 23.68], [3.61, 13.46, 23.73], [0.91, 4.28, 36.14], [2.21, 6.51, 35.86], [0.82, 8.04, 34.17], [0.89, 5.43, 33.87], [2.18, 6.92, 32.1], [2.25, 4.31, 31.77], [0.86, 5.8, 30.07], [2.14, 8.06, 29.75], [2.24, 4.67, 27.99], [0.83, 6.88, 27.7], [2.13, 8.42, 26.07], [2.14, 5.9, 25.68], [3.57, 4.28, 36.14], [-0.45, 6.51, 35.86], [3.48, 8.04, 34.17], [3.55, 5.43, 33.87], [-0.48, 6.92, 32.1], [-0.41, 4.31, 31.77], [3.52, 5.81, 30.09], [-0.51, 8.06, 29.75], [-0.48, 4.67, 27.98], [3.47, 6.9, 27.72], [-0.56, 8.46, 26.08], [-0.55, 5.93, 25.71], [0.69, 13.99, 36.14], [3.65, 1.66, 35.86], [2.26, 3.19, 34.17], [2.33, 0.58, 33.87], [3.62, 2.06, 32.1], [2.02, 14.02, 31.77], [2.32, 0.94, 30.06], [3.6, 3.19, 29.76], [2.03, 14.34, 27.92], [2.35, 2.09, 27.69], [3.56, 3.61, 25.84], [3.7, 1.03, 25.71], [-0.53, 9.13, 36.14], [0.77, 11.36, 35.86], [-0.62, 12.9, 34.17], [-0.55, 10.28, 33.87], [0.74, 11.77, 32.1], [0.81, 9.16, 31.77], [-0.57, 10.67, 30.04], [0.72, 12.9, 29.71], [0.79, 9.53, 28.0], [-0.57, 11.77, 27.53], [0.75, 13.33, 25.82], [0.78, 10.57, 25.59], [3.35, 13.99, 36.14], [0.99, 1.66, 35.86], [4.92, 3.19, 34.17], [4.99, 0.58, 33.87], [0.96, 2.06, 32.1], [-0.63, 14.02, 31.77], [4.97, 0.94, 30.06], [0.94, 3.19, 29.74], [-0.63, 14.33, 27.96], [4.91, 2.09, 27.71], [0.89, 3.65, 26.06], [0.99, 1.09, 25.82], [2.13, 9.13, 36.14], [3.43, 11.36, 35.86], [2.04, 12.9, 34.17], [2.11, 10.28, 33.87], [3.4, 11.77, 32.1], [3.46, 9.16, 31.77], [2.09, 10.67, 30.04], [3.38, 12.9, 29.71], [3.44, 9.56, 28.04], [2.09, 11.78, 27.52], [3.41, 13.34, 25.82], [3.4, 10.6, 25.62]], "relaxed_positions_A": [[2.78, 4.17, 7.06], [0.26, 4.27, 7.12], [3.08, 7.17, 7.2], [1.43, 2.59, 7.44], [1.54, 5.93, 7.57], [1.3, 0.49, 7.4], [-0.24, 2.27, 8.56], [4.1, 4.09, 8.69], [4.94, 0.22, 8.85], [2.44, 2.71, 9.09], [0.06, 5.82, 9.16], [2.69, 5.72, 9.27], [3.74, 0.65, 10.62], [1.09, 0.74, 10.7], [4.1, 3.64, 10.79], [1.44, 6.25, 10.93], [2.37, 2.4, 11.13], [1.44, 4.22, 11.37], [-0.31, 5.97, 12.1], [4.96, 0.51, 12.41], [-0.3, 3.96, 12.6], [2.35, 6.59, 12.71], [0.93, 2.19, 12.82], [3.59, 2.24, 12.87], [3.73, 4.42, 14.27], [1.07, 4.47, 14.32], [4.96, 0.07, 14.43], [2.3, 2.69, 14.53], [2.35, 6.15, 14.73], [2.3, 0.69, 15.03], [0.53, 2.43, 15.74], [-0.36, 4.26, 16.05], [0.53, 0.43, 16.24], [3.18, 3.06, 16.35], [0.93, 5.93, 16.46], [3.59, 5.98, 16.51], [4.56, 0.88, 17.9], [1.9, 0.94, 17.96], [-0.36, 3.81, 18.07], [2.3, 6.44, 18.17], [3.19, 2.61, 18.36], [2.3, 4.44, 18.67], [0.53, 6.18, 19.39], [0.46, 0.73, 19.66], [0.55, 4.16, 19.88], [3.2, 6.8, 20.0], [1.78, 2.37, 20.09], [4.43, 2.45, 20.16], [4.58, 4.63, 21.52], [1.92, 4.68, 21.55], [0.48, 0.17, 21.62], [3.15, 2.94, 21.85], [3.25, 6.36, 22.02], [3.24, 0.94, 22.43], [1.27, 2.59, 22.87], [0.48, 4.42, 23.29], [1.39, 0.58, 23.37], [3.89, 3.5, 23.71], [1.85, 6.05, 23.63], [4.6, 6.2, 23.68], [1.95, 11.45, 7.06], [-0.57, 11.55, 7.12], [2.25, 14.45, 7.2], [0.6, 9.86, 7.44], [0.71, 13.21, 7.57], [0.47, 7.77, 7.4], [-1.07, 9.55, 8.56], [3.27, 11.36, 8.69], [4.11, 7.5, 8.85], [1.6, 9.99, 9.09], [-0.77, 13.1, 9.16], [1.86, 13.0, 9.27], [2.91, 7.93, 10.62], [0.26, 8.02, 10.7], [3.27, 10.92, 10.79], [0.61, 13.53, 10.93], [1.54, 9.68, 11.13], [0.61, 11.5, 11.37], [-1.14, 13.25, 12.1], [4.13, 7.79, 12.41], [-1.14, 11.24, 12.6], [1.52, 13.87, 12.71], [0.1, 9.46, 12.82], [2.76, 9.52, 12.87], [2.9, 11.7, 14.27], [0.24, 11.75, 14.32], [4.13, 7.35, 14.43], [1.47, 9.97, 14.53], [1.52, 13.43, 14.73], [1.47, 7.97, 15.03], [-0.31, 9.71, 15.74], [-1.19, 11.53, 16.05], [-0.3, 7.71, 16.24], [2.35, 10.33, 16.35], [0.1, 13.21, 16.46], [2.76, 13.26, 16.51], [3.73, 8.16, 17.9], [1.07, 8.22, 17.96], [-1.19, 11.09, 18.07], [1.47, 13.72, 18.17], [2.35, 9.89, 18.36], [1.47, 11.72, 18.67], [-0.34, 13.44, 19.33], [-0.36, 8.0, 19.69], [-0.3, 11.45, 19.85], [2.29, 14.11, 20.0], [0.93, 9.68, 20.12], [3.58, 9.74, 20.15], [3.7, 11.91, 21.49], [1.05, 11.93, 21.6], [-0.38, 7.68, 21.72], [2.32, 10.19, 21.85], [2.35, 13.62, 22.02], [2.31, 8.19, 22.33], [0.68, 10.0, 23.36], [-0.38, 11.79, 23.26], [0.63, 7.84, 23.53], [3.28, 10.6, 23.61], [0.9, 13.39, 23.69], [3.61, 13.47, 23.74], [0.9, 4.34, 36.16], [2.2, 6.56, 35.88], [0.81, 8.1, 34.19], [0.89, 5.49, 33.89], [2.17, 6.97, 32.12], [2.24, 4.37, 31.79], [0.86, 5.84, 30.09], [2.14, 8.08, 29.77], [2.22, 4.71, 27.99], [0.83, 6.93, 27.71], [2.12, 8.43, 26.09], [2.15, 5.91, 25.69], [3.56, 4.34, 36.16], [-0.46, 6.56, 35.88], [3.47, 8.1, 34.19], [3.55, 5.49, 33.89], [-0.49, 6.97, 32.12], [-0.42, 4.37, 31.79], [3.52, 5.85, 30.1], [-0.51, 8.09, 29.76], [-0.46, 4.71, 27.99], [3.49, 6.93, 27.72], [-0.55, 8.47, 26.1], [-0.54, 5.94, 25.73], [0.68, 14.04, 36.16], [3.64, 1.71, 35.88], [2.25, 3.24, 34.19], [2.33, 0.63, 33.89], [3.61, 2.12, 32.12], [2.02, 14.07, 31.79], [2.32, 0.98, 30.08], [3.6, 3.22, 29.77], [2.03, 14.4, 27.95], [2.35, 2.13, 27.69], [3.55, 3.62, 25.85], [3.7, 1.03, 25.73], [-0.54, 9.19, 36.16], [0.76, 11.42, 35.88], [-0.63, 12.95, 34.19], [-0.55, 10.34, 33.89], [0.73, 11.83, 32.12], [0.8, 9.22, 31.79], [-0.57, 10.71, 30.06], [0.72, 12.94, 29.71], [0.78, 9.56, 28.03], [-0.58, 11.83, 27.54], [0.75, 13.32, 25.86], [0.79, 10.58, 25.63], [3.34, 14.04, 36.16], [0.98, 1.71, 35.88], [4.91, 3.24, 34.19], [4.99, 0.63, 33.89], [0.95, 2.12, 32.12], [-0.64, 14.07, 31.79], [4.97, 0.98, 30.08], [0.94, 3.22, 29.75], [-0.63, 14.38, 28.0], [4.92, 2.12, 27.72], [0.88, 3.64, 26.06], [0.99, 1.07, 25.84], [2.12, 9.19, 36.16], [3.42, 11.42, 35.88], [2.03, 12.95, 34.19], [2.11, 10.34, 33.89], [3.39, 11.83, 32.12], [3.46, 9.22, 31.79], [2.09, 10.71, 30.06], [3.38, 12.94, 29.72], [3.44, 9.58, 28.07], [2.08, 11.82, 27.54], [3.4, 13.32, 25.86], [3.4, 10.61, 25.64]], "largest_force_eV_per_A": 0.053}, "run_times": ["structure search with the learned potential PET-MAD and D3 (192 atoms): 292 s on 16 vCPUs (Intel Xeon).", "r²SCAN+rVV10 potentials and edges of a bulk crystal in our DFT code (12 atoms): 6 s on 16 vCPUs (AMD EPYC).", "HSE06 band edges of a bulk crystal in our DFT code (12 atoms): 7 s on 16 vCPUs (AMD EPYC).", "r²SCAN+rVV10 relaxation of a slab in our DFT code, 3 runs (72 to 192 atoms): 65 to 1,093 s each on 16 vCPUs (AMD EPYC, Intel Xeon).", "r²SCAN+rVV10 single point of a slab in our DFT code, 3 runs (72 to 192 atoms): 22 to 324 s each on 16 vCPUs (AMD EPYC, Intel Xeon)."]}